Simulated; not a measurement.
{"formula": "ZrNb3(PO4)6", "space_group": "R3", "property": "surface energy and band edges", "of": {"face": "(1 0 -1 1)", "terminations": ["2 O, with NbO at 0.42 Å beneath it as cut", "P, with O at 0.13 Å, O at 0.32 Å and Nb at 0.83 Å beneath it as cut"]}, "method": {"name": "r²SCAN on a slab, with HSE06 for the band edges that are marked so", "program": "dft", "known_error": "We haven't tested such a face's values against measurement."}, "notes": ["The slab was started in the crystal's magnetic order, and no other was tried at the face.", "The surface stress is rough: in our test on one face of a metal, it went from 0.8 to 1.9 N/m with the mesh and the thickness.", "The moments are sizes, for each element's outermost atoms, however deep those lie. Each is within a sphere whose radius is about 0.4 of its atom's shortest bond, so a change in that bond at the face changes the value by that alone.", "The cut breaks 5.8 Nb–O (1.96 to 2.03 Å) and 2.9 P–O (1.53 to 1.54 Å) bonds per nm², for the two new faces together.", "The slab's two sides differ, so its energy and stress are their means, and any pair of numbers is in the order of the terminations.", "The slab's atoms weren't shaken in DFT, so any distortion that orders the orbitals at the face may have been missed. In our tests with a U on six faces whose ions have a choice of orbitals, shaking lowered two surface energies, by 12 and 23%.", "The slab is bare and stoichiometric. A learned potential (PET-OMat) chose its cut and starting positions, from which r²SCAN relaxed it, with its middle held. A reconstruction may have been missed.", "The remaining notes are on the crystal's structure and ground state.", "r²SCAN can choose the wrong magnetic order, or give one to a crystal that really has none."], "caution": "Some of these results are doubtful; see the notes after them.", "structure": {"cell": {"a": 8.784, "c": 22.283}, "sites": [["Zr", "3a", 0, 0, 0.0003], ["Nb", "3a", 0, 0, 0.2186], ["Nb", "3a", 0, 0, 0.502], ["Nb", "3a", 0, 0, 0.7189], ["P", "9b", 0.0492, 0.3834, 0.7769], ["P", "9b", 0.0566, 0.6747, 0.2776], ["O", "9b", 0.0066, 0.8222, 0.5547], ["O", "9b", 0.0257, 0.8314, 0.2683], ["O", "9b", 0.0431, 0.2083, 0.056], ["O", "9b", 0.042, 0.2075, 0.7691], ["O", "9b", 0.154, 0.4728, 0.1207], ["O", "9b", 0.1596, 0.7072, 0.6172], ["O", "9b", 0.1606, 0.4748, 0.833], ["O", "9b", 0.1706, 0.7117, 0.3332]], "relaxed_in": "r²SCAN", "starting_structure": "a guess, made by putting other elements into another crystal's structure, and relaxing or resizing it with learned potentials", "slab": {"atoms": 102, "thickness_A": 21.6, "surface_cell": {"a": 8.78, "b": 8.99, "gamma": 119.2}}}, "values": {"mean_surface_energy_J_per_m2": 1.18, "ionisation_energy_eV": null, "electron_affinity_eV": null, "mean_tensile_surface_stress_averaged_over_directions_N_per_m": 0.3, "outer_atoms_move_out_from_slab_middle_A": [{"O": {"least": -0.02, "greatest": 0.8}}, {"P": 0.12}], "moment_within_spheres_of_topmost_atoms_μB": [{"Nb": 0.0}, {"Nb": 0.38}], "their_moment_within_spheres_in_the_crystal_μB": [{"Nb": 0.09}, {"Nb": 0.39}]}, "ground_state": {"method": "r²SCAN", "program": "dft", "energy_above_hull_meV_per_atom": 0, "magnetic_order": "ferromagnetic"}, "notes_on_the_results": {"notes": ["Once relaxed, the slab seems to have an electric field inside, which tilts its levels from one face to the other. So its levels are unreliable, and aren't given as values.", "Relaxing moves O atoms by up to 1.7 Å, so the values are of a face that has rearranged, and may no longer end as it was cut.", "The surface energy isn't converged with thickness, or else the two slabs' spins or orbitals are in different states: a thinner slab gives 1.28 J/m².", "The slab has next to no gap. That may be because its faces have states of their own or charge passes between them, but also because its d or f electrons have filled other orbitals than in the crystal, so all its values are doubtful.", "Another cut of this face, which the learned potential puts about as low or lower, wasn't calculated to the end or failed a check.", "The remaining notes are on the crystal's structure and ground state.", "Without a U, the gap in r²SCAN of a compound with moments on an open d shell can be several times too narrow."]}, "run_times": {"this_property": ["The learned potential PET-OMat, first guess at the structure, which DFT may not use (34 atoms): 22 s on 4 vCPUs (AMD EPYC).", "The learned potential PET-OMat, screening and relaxations of candidate slabs, 7 runs: from 11 s (at most 96 atoms) to 16 min (at most 200 atoms, 12 faces) on 16 vCPUs, summing to 31 min.", "r²SCAN single point, 30 runs (spin-polarised): from 78 s (34 atoms, 96 k-points) to 35 min (102 atoms, 49 k-points, cell with vacuum) on 16 vCPUs, summing to 5.5 h.", "r²SCAN single point, 7 runs (170 atoms, spin-polarised, cell with vacuum): from 25 min to 37 min (both of those: 35 k-points) on 32 vCPUs (Intel Xeon), summing to 3.4 h.", "r²SCAN relaxation in a fixed cell, 14 runs (spin-polarised, cell with vacuum): from 4.4 min (68 atoms, 9 k-points, 9 steps) to 52 min (170 atoms, 6 k-points, 23 steps) on 16 vCPUs, summing to 4.1 h.", "r²SCAN relaxation in a fixed cell, 3 runs (170 atoms, 15 k-points, spin-polarised, cell with vacuum): from 17 min (6 steps) to 60 min (17 steps) on 32 vCPUs (Intel Xeon), summing to 1.7 h.", "r²SCAN single point with band energies, 4 runs (spin-polarised): from 14 s (34 atoms, 16 k-points, bands at 1 k-point) to 35 min (170 atoms, 12 k-points, bands at 17 k-points, cell with vacuum) on 16 vCPUs (Intel Xeon), summing to 68 min.", "r²SCAN single point with band energies, 3 runs (170 atoms, bands at 17 k-points, spin-polarised, cell with vacuum): from 36 min (35 k-points) to 44 min (28 k-points) on 32 vCPUs (Intel Xeon), summing to 2.0 h.", "HSE06 single point with band energies, 3 runs (34 atoms, 16 k-points, spin-polarised): from 96 s (bands at 3 k-points) to 10 min (bands at 19 k-points) on 16 vCPUs, summing to 15 min.", "PBEsol+U single point, 2 runs (34 atoms, 9 k-points, spin-polarised): 25 s each on 4 vCPUs (AMD EPYC).", "PBEsol+U search for the lowest filling of the orbitals (34 atoms, 9 k-points, spin-polarised, light settings): 3.9 min on 4 vCPUs (AMD EPYC).", "HSE06 single point with band energies (34 atoms, 16 k-points, bands at 18 k-points, spin-polarised): 5.5 min on 16 vCPUs (AMD EPYC).", "HSE06 single point, 5 runs (spin-polarised, cell with vacuum): from 10 min (102 atoms, 4 k-points) to 40 min (102 atoms, 6 k-points) on 16 vCPUs (Intel Xeon), summing to 2.0 h.", "Together these used 444 vCPU-hours.", "These runs were for 7 cuts of its faces together."]}}